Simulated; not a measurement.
{"formula": "Fr3Sb2Br9", "space_group": "P-3m1", "property": "Bader charges", "method": {"name": "r²SCAN+rVV10, with Bader's analysis of the density", "program": "our DFT code", "known_error": "In our tests on over 100 crystals, our DFT code's and VASP's mean charges of an element differed by 0.01 e in the median, and by about 0.3 e at most, in perchlorates, where our DFT code's match a calculation with all the electrons."}, "notes": ["Sites are numbered by element in the order of the structure's list, and are given only where an element's atoms differ by 0.05 e or more.", "A Bader charge is not an oxidation state: in a salt it's usually smaller, and in an alloy it also counts how the atoms share the space.", "Our own script averages the atoms' charges, and gives any maximum of the density on a bond between two like atoms of a non-metal or metalloid to those atoms.", "The values leave out spin–orbit coupling.", "The remaining notes are on the crystal's structure and ground state.", "Nearly all the compounds of Fr from which the hull is built are copies of like elements' compounds, so a missing competing phase is likelier than usual.", "The gap of a halide in r²SCAN+rVV10 is typically 25 to 35% too narrow, by our tests.", "With spin–orbit coupling a gap in r²SCAN+rVV10 is usually too narrow, so it needn't be nearer the real one than the gap without."], "values": {"mean_charges_e": {"Fr": 0.87, "Sb": 1.4, "Br": -0.6}, "charges_of_unlike_sites_e": {"Br1": -0.65, "Br2": -0.58}, "mean_basin_volumes_Å3": {"Fr": 43.8, "Sb": 20.1, "Br": 39.0}}, "structure": {"cell": {"a": 7.884, "c": 9.717}, "sites": [["Fr", "1a", 0, 0, 0], ["Fr", "2d", "1/3", "2/3", 0.33], ["Sb", "2d", "1/3", "2/3", 0.8099], ["Br", "3e", 0.5, 0, 0], ["Br", "6i", 0.1688, 0.8312, 0.6616]], "relaxed_in": "r²SCAN+rVV10", "starting_structure": "a guess, made by putting other elements into another crystal's structure, with its cell estimated from like compounds, by learned potentials and a fit to DFT's volumes"}, "ground_state": {"method": "r²SCAN+rVV10", "program": "our DFT code", "energy_above_hull_meV_per_atom": 0, "magnetic_order": "none"}, "run_times": {"this_property": ["Our DFT code, r²SCAN+rVV10 single point with Bader charges (14 atoms, 100 k-points): 74 s on 4 vCPUs (Intel Xeon)."]}}